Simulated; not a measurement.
{"series": "Adsorption of the radicals CH3, NH2, OH and F on GaAs(110), with one OH on each top Ga and one H on each top As", "what_changes": "the element", "about": "These values are gathered from the members' own records, and the series may have further members that aren't given here. A pair of members is compared in the methods that have both. The methods disagree on it if two put it in opposite orders, each by more than any stated margin, and it's otherwise too close to tell if one is within that margin. Signs are counted likewise. A percentage is null where the mean size is within the margin. Agreement between methods doesn't show that they're right.", "quantities": [{"quantity": "adsorption energy, in eV", "methods_and_checks": ["Plane-wave PAW DFT, with one adsorbate in a periodic slab's cell. A learned potential proposed the poses, r²SCAN+rVV10 relaxed the best, and the other functionals took its lowest structure, which they relaxed again on metals and left as it was elsewhere, so another form may be lower in them. Each value is for the lowest structure found in which the adsorbate stays whole, counted from the clean slab and the free adsorbate, and is negative for binding. A member that reacted in every start, or in effect in its lowest structure, is missing. Reactions weren't searched for and no barrier was calculated, so a member with no remark on a lower product may be only metastable too. Members can also differ in their cell, as each one's coverage shows, and unlike surfaces in their slab's thickness and in how fully they're ended."], "members": [{"member": "NH2", "note": "0.7 per nm²; N bonded to the surface's Ga at 1.92 Å, hydrogen-bonded, with 1 As–Ga bond of the slab opened; counted from a metastable form of the clean slab; the search also met a lower product of a reaction, at -2.24 eV in r²SCAN+rVV10; its class is unchecked against measurements", "r²SCAN+rVV10": -1.1, "rev-vdW-DF2": -1.22, "RPBE-D3": -0.91, "HSE06-D3": -1.01, "ωB97M-V": -0.98}, {"member": "OH", "note": "0.7 per nm²; O bonded to the surface's Ga at 1.85 Å, hydrogen-bonded, with 1 As–Ga bond of the slab opened; counted from a metastable form of the clean slab; the search also met a lower product of a reaction, at -2.74 eV in r²SCAN+rVV10; its class is unchecked against measurements", "r²SCAN+rVV10": -1.81, "rev-vdW-DF2": -1.95, "RPBE-D3": -1.6, "HSE06-D3": -1.58, "ωB97M-V": -1.66}, {"member": "F", "note": "0.7 per nm²; F bonded to the surface's Ga at 1.81 Å, hydrogen-bonded, with 1 As–Ga bond of the slab opened; counted from a metastable form of the clean slab; on a denser k-mesh than usual; this state may have a partly filled band, so its energy may depend more than usual on the coverage; the search also met a lower product of a reaction, at -3.66 eV in r²SCAN+rVV10; its class is unchecked against measurements; its own record has a doubt", "r²SCAN+rVV10": -3.05, "rev-vdW-DF2": -3.49, "RPBE-D3": -3.13}], "agreement": {"margin": 0.05, "all methods": {"on_each_member's_sign": {"agree": 3, "disagree": 0}, "on_each_pair's_order": {"agree": 3, "disagree": 0}}, "rev-vdW-DF2 against r²SCAN+rVV10": {"on_each_member's_sign": {"agree": 3, "disagree": 0}, "on_each_pair's_order": {"agree": 3, "disagree": 0}, "mean_difference": -0.233, "mean_absolute_difference_as_percent_of_the_mean_size": 11.7, "mean_absolute_difference_in_changes_between_members_as_percent_of_their_mean_size": 16.4}, "RPBE-D3 against r²SCAN+rVV10": {"on_each_member's_sign": {"agree": 3, "disagree": 0}, "on_each_pair's_order": {"agree": 3, "disagree": 0}, "mean_difference": 0.107, "mean_absolute_difference_as_percent_of_the_mean_size": 8.1, "mean_absolute_difference_in_changes_between_members_as_percent_of_their_mean_size": 14.9}, "HSE06-D3 against r²SCAN+rVV10": {"on_each_member's_sign": {"agree": 2, "disagree": 0}, "on_each_pair's_order": {"agree": 1, "disagree": 0}, "mean_difference": 0.16, "mean_absolute_difference_as_percent_of_the_mean_size": 11.0, "mean_absolute_difference_in_changes_between_members_as_percent_of_their_mean_size": 19.7}, "ωB97M-V against r²SCAN+rVV10": {"on_each_member's_sign": {"agree": 2, "disagree": 0}, "on_each_pair's_order": {"agree": 1, "disagree": 0}, "mean_difference": 0.135, "mean_absolute_difference_as_percent_of_the_mean_size": 9.3, "mean_absolute_difference_in_changes_between_members_as_percent_of_their_mean_size": 4.2}}}]}